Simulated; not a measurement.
{"material": "Pnma YF₃(101) on C2/c LuNbO₄(010)", "family": "junctions of semiconductors and insulators", "design": {"substrate": "LuNbO4", "film": "YF3", "fit": 1}, "method": "One abrupt interface between two stoichiometric slabs in vacuum, at 0 K, with the film strained to the substrate. Indices are on the axes of each space group's standard setting. Each crystal was relaxed beforehand in r²SCAN+rVV10 in VASP. The learned potential PET-MAD ranked its faces and endings, and with D3 chose the arrangement, and but for magnetic metals and some other magnets set the film's thinning and inner displacements and each slab's far face, which DFT holds as they are. r²SCAN+rVV10 in our DFT code (PAW, 480 eV, dipole correction) relaxed up to 6 Å on each side of the interface, and the same atoms of each slab alone, for up to three pairs of endings. The values are those of the pair with the highest work of separation less the cost of its two cuts, which is the potential's less what the bare slabs gain in DFT. Band edges are those of the unstrained bulk crystals in HSE06, plus any spin–orbit shift from r²SCAN in VASP, lined up by the atoms' potentials in each slab's middle, and followed to the interface along any field there.", "check_against_measurements": {"summary": "The valence offsets were compared with published measurements on 103 pairs, whatever face was measured, and the conduction offsets on 40, many of them derived from measured gaps. They were 0.91 and 0.93 eV off (root mean square). Half of the valence offsets were within 0.38 eV, but 19 missed by over 1 eV, and the worst by 3.9 eV. Sorted afterwards, those with a face that is said to be made neutral by a partly filled plane, or with a warning of a field, did no better than predicting no change, and those with a gap of over 6 eV were about 1.2 eV off. The work and the dipole are unchecked. About a fifth of the library was added after this comparison: most of its magnets, ordered alloys and semimetals, every crystal of over 24 atoms, and those with Pr, Nd or a noble gas.", "properties": {"valence offset": {"bar": "missed, with a mean error in a change of 0.92 eV, against a bar of 0.35 and 1.76 for predicting no change", "least_change_taken_as_resolved": "0.95 eV"}, "conduction offset": {"bar": "missed, with a mean error in a change of 0.70 eV, against a bar of 0.35 and 1.42 for predicting no change", "least_change_taken_as_resolved": "0.95 eV"}}}, "known_limit": "Where our DFT code holds a lanthanide's 4f shell in the core, it uses pslibrary's PAW files with an added f projector. That projector was set by agreement with VASP, so a repeat in VASP isn't wholly independent.", "warnings": ["The 4f electrons of Lu are held in the core, as for a trivalent atom, by pslibrary's PAW files with an added f projector that was set by agreement with VASP.", "Nothing tests how far the two crystals would react in time, or whether this interface could be grown. Other faces, endings or oxygen contents can give very different values."], "caution": "Some of these results are doubtful; see the notes after them.", "substrate": {"formula": "LuNbO4", "space_group": "C2/c", "lattice_lengths_A": [6.954, 10.71, 5.019], "face": "(010)", "cells_in_the_ending": 1, "outer_planes_before_relaxing": "O₂, LuNb at 1.0 Å, O₂ at 1.9 Å, O₂ at 2.6 Å", "on_the_relaxed_bare_face": "each element's outermost atom lies at a depth of 0.0 Å for O, 1.0 Å for Lu and 1.0 Å for Nb", "hse06_gap_eV": 5.2, "r2scan_rvv10_gap_without_spin_orbit_coupling_eV": 4.1, "spin_orbit_coupling_included": true, "bare_ionisation_energy_eV": 8.66, "bare_electron_affinity_eV": 3.46}, "film": {"formula": "YF3", "space_group": "Pnma", "lattice_lengths_A": [6.37, 6.835, 4.34], "face": "(101)", "cells_in_the_ending": 1, "outer_planes_before_relaxing": "F, F at 0.6 Å, F₂ at 1.0 Å, Y at 1.3 Å (the cut goes through a plane of F₂, and leaves it partly filled, with F)", "on_the_relaxed_bare_face": "each element's outermost atom lies at a depth of 0.0 Å for F and 1.3 Å for Y", "note": "The lattice lengths are the unstrained crystal's, and the bare levels the strained film's.", "hse06_gap_eV": 10.31, "r2scan_rvv10_gap_without_spin_orbit_coupling_eV": 8.72, "spin_orbit_coupling_included": true, "bare_ionisation_energy_eV": 11.05, "bare_electron_affinity_eV": 0.73}, "fit": "1 cell of YF₃(101) on 2 of LuNbO₄(010), with [010] along [100], in 51.7 Å² and 192 atoms; the film is strained by +2.1% and −3.9% in the plane and +1.1% along its normal", "values": {"valence_offset_eV": -2.12, "conduction_offset_eV": 2.99, "work_of_separation_J_per_m2": 0.85, "shortest_distance_across_A": 2.15, "interface_dipole_eV": 0.26, "alignment": "straddling (type I), with the lower conduction edge in LuNbO₄ and the higher valence edge in LuNbO₄"}, "standard_errors": {}, "definitions": {"valence_offset_eV": "The film's valence edge less the substrate's.", "conduction_offset_eV": "The film's conduction edge less the substrate's.", "work_of_separation_J_per_m2": "The energy to part the interface into two relaxed slabs, with the film still strained.", "shortest_distance_across_A": "The shortest distance between an atom of the substrate and one of the film.", "interface_dipole_eV": "How far joining raises the film's levels against the substrate's, from where a common vacuum level puts them."}, "search": ["the learned potential PET-MAD, with D3's dispersion, relaxed 32 placings, and has a work of separation of 0.83 J/m² for this one", "LuNbO₄ ends, before relaxing and in one cell of its face, in O₂, LuNb at 1.0 Å, O₂ at 1.9 Å, O₂ at 2.6 Å", "YF₃ ends, before relaxing and in one cell of its face, in F, F at 0.6 Å, F₂ at 1.0 Å, Y at 1.3 Å (the cut goes through a plane of F₂, and leaves it partly filled, with F)"], "other_endings": [], "bonding": "shortest distance across 2.15 Å (F–Lu, the film's atom first); contacts within 1.17 times their covalent radii and 0.7 Å of both atoms' shortest: F–Lu 3.9 per nm² at 2.15–2.23 Å, Y–O 5.8 per nm² at 2.33–2.74 Å", "structure": {"cell_A": [[-4.673, 5.151, 0.0], [-5.365, -5.151, 0.0], [0.0, 0.0, 57.6]], "symbols": "O O Lu Nb O O O O Nb Lu O O O O Lu Nb O O O O Nb Lu O O O O Lu Nb O O O O Nb Lu O O O O Lu Nb O O O O Nb Lu O O O O Lu Nb O O O O Nb Lu O O O O Lu Nb O O O O Nb Lu O O O O Lu Nb O O O O Nb Lu O O O O Lu Nb O O O O Nb Lu O O F F F F Y Y F F F F Y Y F F F F F F F F Y Y F F F F Y Y F F F F F F F F Y Y F F F F Y Y F F F F F F F F Y Y F F F F Y Y F F F F F F F F Y Y F F F F Y Y F F F F F F F F Y Y F F F F Y Y F F F F", "substrate_atoms": 96, "positions_from_the_learned_potential_A": [[-4.89, 4.06, 6.96], [-2.29, 1.11, 6.95], [-3.59, 2.58, 7.95], [-1.26, 0.01, 7.99], [-7.49, -1.24, 8.82], [-5.4, -3.9, 8.83], [-2.59, 1.31, 9.63], [-4.59, 3.85, 9.63], [-3.76, 0.0, 10.41], [-6.45, -2.57, 10.64], [-5.32, -4.29, 11.52], [-7.57, -0.86, 11.52], [-2.38, 1.71, 12.36], [-5.15, -1.71, 12.36], [-1.25, 0.0, 13.27], [-3.59, 2.58, 13.47], [-4.74, 1.28, 14.31], [-7.81, -1.28, 14.31], [-5.3, -1.28, 14.99], [-2.23, 1.28, 14.99], [-6.45, -2.58, 15.82], [-3.76, -0.0, 16.02], [-7.66, -1.71, 16.93], [-4.89, 1.71, 16.93], [-4.72, 4.28, 17.72], [-2.47, 0.87, 17.72], [-3.59, 2.58, 18.63], [-1.25, -0.0, 18.83], [-7.42, -1.29, 19.66], [-5.47, -3.86, 19.66], [-2.62, 1.29, 20.34], [-4.57, 3.86, 20.34], [-3.76, -0.0, 21.18], [-6.45, -2.58, 21.38], [-5.32, -4.28, 22.29], [-7.57, -0.87, 22.29], [-2.39, 1.71, 23.12], [-5.13, -1.71, 23.08], [-6.27, 0.01, 24.0], [-3.61, 2.58, 24.24], [-4.78, 1.3, 25.05], [-7.77, -1.29, 25.04], [-5.21, -1.28, 25.67], [-2.32, 1.33, 25.78], [-6.48, -2.48, 26.47], [-3.72, -0.09, 26.71], [-7.32, -1.36, 27.71], [-4.95, 1.5, 27.77], [-5.23, -1.09, 6.96], [-7.31, 1.11, 6.95], [-3.94, -2.57, 7.95], [-6.28, 0.01, 7.99], [-2.48, -1.24, 8.82], [-5.05, 1.25, 8.83], [-7.61, 1.31, 9.63], [-4.93, -1.31, 9.63], [-8.78, 0.0, 10.41], [-6.1, 2.58, 10.64], [-4.97, 0.86, 11.52], [-2.56, -0.86, 11.52], [-7.4, 1.71, 12.36], [-4.8, 3.44, 12.36], [-6.27, 0.0, 13.27], [-3.94, -2.58, 13.47], [-5.08, -3.87, 14.31], [-2.79, -1.28, 14.31], [-4.95, 3.87, 14.99], [-7.25, 1.28, 14.99], [-6.1, 2.58, 15.82], [-8.78, 0.0, 16.02], [-2.64, -1.71, 16.93], [-5.24, -3.44, 16.93], [-5.06, -0.87, 17.72], [-7.48, 0.87, 17.72], [-3.94, -2.58, 18.63], [-6.27, 0.0, 18.83], [-2.4, -1.29, 19.66], [-5.13, 1.29, 19.66], [-7.64, 1.29, 20.34], [-4.91, -1.29, 20.34], [-8.78, -0.0, 21.18], [-6.1, 2.58, 21.38], [-4.98, 0.87, 22.29], [-2.55, -0.87, 22.29], [-7.39, 1.71, 23.13], [-4.8, 3.44, 23.11], [-1.25, -0.0, 24.0], [-3.94, -2.56, 24.22], [-5.12, -3.84, 25.03], [-2.74, -1.29, 25.01], [-4.85, 3.83, 25.78], [-7.31, 1.3, 25.89], [-6.02, 2.52, 26.64], [-8.88, 0.04, 26.84], [-2.37, -1.55, 27.66], [-5.45, -3.42, 27.62], [-8.22, 1.44, 50.65], [-5.46, 4.11, 50.2], [-3.46, -0.69, 49.86], [-5.2, 1.42, 49.94], [-9.4, 0.26, 49.27], [-6.9, 2.69, 49.23], [-6.66, -3.65, 49.12], [-8.34, -1.78, 49.11], [-4.45, -2.74, 48.47], [-7.23, 0.39, 48.53], [-3.53, 1.08, 48.58], [-6.38, -1.67, 47.92], [-2.13, -0.65, 47.72], [-5.11, 2.6, 47.71], [-4.82, -0.19, 47.3], [-9.66, -0.01, 47.08], [-2.45, 2.12, 46.76], [-7.33, 2.25, 46.43], [-5.33, -2.41, 46.06], [-7.04, -0.5, 46.09], [-5.8, 3.7, 45.81], [-8.66, 0.96, 45.28], [-3.01, -0.22, 45.26], [-4.75, 1.68, 45.27], [-0.8, 0.67, 44.87], [-3.72, 3.91, 44.87], [-5.18, -0.52, 44.81], [-2.7, 1.87, 44.35], [-3.88, -2.3, 44.02], [-6.81, 0.93, 44.01], [-6.53, -1.81, 43.62], [-6.04, 3.47, 43.47], [-4.14, 0.48, 43.02], [-9.02, 0.62, 42.86], [-1.63, 1.11, 42.46], [-3.37, 3.03, 42.47], [-7.49, 2.09, 42.13], [-5.0, 4.48, 41.68], [-4.71, -1.87, 41.62], [-6.46, 0.05, 41.62], [-2.5, -0.96, 41.24], [-5.42, 2.27, 41.24], [-6.88, -2.15, 41.18], [-4.4, 0.24, 40.73], [-5.58, -3.94, 40.4], [-8.51, -0.7, 40.39], [-2.86, 1.71, 40.0], [-7.74, 1.84, 39.84], [-5.85, -1.15, 39.4], [-5.36, 4.13, 39.24], [-3.33, -0.52, 38.84], [-5.07, 1.39, 38.85], [-9.19, 0.45, 38.51], [-6.7, 2.84, 38.06], [-6.41, -3.5, 37.99], [-8.16, -1.58, 38.0], [-4.2, -2.59, 37.62], [-7.12, 0.64, 37.62], [-3.22, 1.36, 37.56], [-6.1, -1.4, 37.11], [-1.91, -0.42, 36.77], [-4.85, 2.81, 36.76], [-4.56, 0.07, 36.37], [-9.44, 0.21, 36.22], [-2.18, 2.37, 35.77], [-7.06, 2.5, 35.62], [-5.04, -2.16, 35.21], [-6.77, -0.24, 35.23], [-5.52, 3.97, 34.88], [-8.39, 1.18, 34.44], [-2.76, 0.01, 34.35], [-4.52, 1.92, 34.39], [-5.92, -4.21, 34.01], [-8.83, -1.05, 33.98], [-4.94, -0.27, 33.92], [-2.41, 2.12, 33.48], [-3.65, -2.08, 33.15], [-6.54, 1.19, 33.0], [-6.4, -1.51, 32.89], [-5.76, 3.81, 32.61], [-3.88, 0.92, 32.18], [-8.81, 0.71, 32.18], [-6.69, -3.68, 31.41], [-8.38, -1.77, 30.92], [-7.53, 2.32, 31.21], [-4.83, 4.75, 30.78], [-4.73, -1.31, 31.01], [-6.59, 0.29, 30.18], [-2.41, -0.74, 30.4], [-5.43, 2.52, 30.42], [-6.46, -2.06, 29.75], [-4.26, 0.71, 29.99], [-4.53, -3.58, 29.93], [-4.4, 4.42, 28.67], [-2.48, 1.42, 28.95], [-4.75, -0.92, 28.56]], "relaxed_positions_A": [[-4.89, 4.06, 6.96], [-2.29, 1.11, 6.95], [-3.59, 2.58, 7.95], [-1.26, 0.01, 7.99], [-7.49, -1.24, 8.82], [-5.4, -3.9, 8.83], [-2.59, 1.31, 9.63], [-4.59, 3.85, 9.63], [-3.76, 0.0, 10.41], [-6.45, -2.57, 10.64], [-5.32, -4.29, 11.52], [-7.57, -0.86, 11.52], [-2.38, 1.71, 12.36], [-5.15, -1.71, 12.36], [-1.25, 0.0, 13.27], [-3.59, 2.58, 13.47], [-4.74, 1.28, 14.31], [-7.81, -1.28, 14.31], [-5.3, -1.28, 14.99], [-2.23, 1.28, 14.99], [-6.45, -2.58, 15.82], [-3.76, 0.0, 16.02], [-7.66, -1.71, 16.93], [-4.89, 1.71, 16.93], [-4.72, 4.28, 17.72], [-2.47, 0.87, 17.72], [-3.59, 2.58, 18.63], [-1.25, 0.0, 18.83], [-7.42, -1.29, 19.66], [-5.47, -3.86, 19.66], [-2.62, 1.29, 20.34], [-4.57, 3.86, 20.34], [-3.76, 0.0, 21.18], [-6.45, -2.58, 21.38], [-5.32, -4.28, 22.29], [-7.57, -0.87, 22.29], [-2.38, 1.71, 23.1], [-5.14, -1.71, 23.06], [-6.28, -0.0, 23.99], [-3.61, 2.57, 24.2], [-4.77, 1.29, 25.01], [-7.79, -1.29, 25.01], [-5.23, -1.27, 25.63], [-2.31, 1.3, 25.75], [-6.48, -2.5, 26.45], [-3.74, -0.09, 26.65], [-7.33, -1.36, 27.67], [-4.93, 1.52, 27.72], [-5.23, -1.09, 6.96], [-7.31, 1.11, 6.95], [-3.94, -2.57, 7.95], [-6.28, 0.01, 7.99], [-2.48, -1.24, 8.82], [-5.05, 1.25, 8.83], [-7.61, 1.31, 9.63], [-4.93, -1.31, 9.63], [-8.78, 0.0, 10.41], [-6.1, 2.58, 10.64], [-4.97, 0.86, 11.52], [-2.56, -0.86, 11.52], [-7.4, 1.71, 12.36], [-4.8, 3.44, 12.36], [-6.27, 0.0, 13.27], [-3.94, -2.58, 13.47], [-5.08, -3.87, 14.31], [-2.79, -1.28, 14.31], [-4.95, 3.87, 14.99], [-7.25, 1.28, 14.99], [-6.1, 2.58, 15.82], [-8.78, 0.0, 16.02], [-2.64, -1.71, 16.93], [-5.24, -3.44, 16.93], [-5.06, -0.87, 17.72], [-7.48, 0.87, 17.72], [-3.94, -2.58, 18.63], [-6.27, 0.0, 18.83], [-2.4, -1.29, 19.66], [-5.13, 1.29, 19.66], [-7.64, 1.29, 20.34], [-4.91, -1.29, 20.34], [-8.78, 0.0, 21.18], [-6.1, 2.58, 21.38], [-4.98, 0.87, 22.29], [-2.55, -0.87, 22.29], [-7.38, 1.7, 23.11], [-4.81, 3.45, 23.08], [-1.25, -0.01, 23.99], [-3.94, -2.57, 24.19], [-5.12, -3.86, 25.0], [-2.75, -1.29, 24.99], [-4.87, 3.84, 25.73], [-7.3, 1.28, 25.86], [-6.03, 2.53, 26.61], [-8.88, 0.02, 26.77], [-2.38, -1.54, 27.62], [-5.41, -3.41, 27.58], [-8.22, 1.46, 50.58], [-5.46, 4.12, 50.13], [-3.46, -0.68, 49.79], [-5.19, 1.43, 49.87], [-9.4, 0.27, 49.2], [-6.9, 2.7, 49.16], [-6.66, -3.64, 49.05], [-8.34, -1.77, 49.04], [-4.44, -2.72, 48.4], [-7.22, 0.4, 48.46], [-3.53, 1.09, 48.51], [-6.38, -1.65, 47.85], [-2.13, -0.64, 47.65], [-5.11, 2.61, 47.64], [-4.82, -0.18, 47.23], [-9.65, 0.0, 47.01], [-2.44, 2.13, 46.69], [-7.32, 2.27, 46.36], [-5.33, -2.4, 45.99], [-7.03, -0.49, 46.02], [-5.8, 3.71, 45.75], [-8.66, 0.98, 45.21], [-3.01, -0.21, 45.19], [-4.75, 1.69, 45.2], [-0.79, 0.69, 44.8], [-3.72, 3.92, 44.8], [-5.18, -0.51, 44.74], [-2.69, 1.88, 44.29], [-3.87, -2.29, 43.96], [-6.81, 0.94, 43.94], [-6.52, -1.8, 43.55], [-6.03, 3.48, 43.4], [-4.14, 0.5, 42.95], [-9.02, 0.63, 42.8], [-1.63, 1.12, 42.39], [-3.37, 3.04, 42.41], [-7.48, 2.1, 42.06], [-5.0, 4.49, 41.61], [-4.71, -1.85, 41.55], [-6.46, 0.06, 41.55], [-2.5, -0.95, 41.17], [-5.42, 2.29, 41.17], [-6.88, -2.14, 41.11], [-4.39, 0.25, 40.66], [-5.57, -3.92, 40.33], [-8.51, -0.69, 40.32], [-2.86, 1.72, 39.93], [-7.73, 1.85, 39.77], [-5.84, -1.14, 39.33], [-5.35, 4.15, 39.17], [-3.33, -0.51, 38.77], [-5.07, 1.41, 38.78], [-9.18, 0.47, 38.44], [-6.7, 2.86, 37.99], [-6.41, -3.49, 37.93], [-8.16, -1.57, 37.93], [-4.2, -2.58, 37.55], [-7.12, 0.65, 37.55], [-3.21, 1.38, 37.49], [-6.09, -1.38, 37.04], [-1.91, -0.41, 36.71], [-4.84, 2.83, 36.69], [-4.56, 0.09, 36.3], [-9.43, 0.22, 36.15], [-2.18, 2.38, 35.7], [-7.05, 2.51, 35.55], [-5.03, -2.14, 35.14], [-6.77, -0.23, 35.16], [-5.52, 3.98, 34.81], [-8.39, 1.19, 34.37], [-2.76, 0.02, 34.28], [-4.52, 1.93, 34.34], [-5.92, -4.2, 33.95], [-8.82, -1.04, 33.93], [-4.94, -0.25, 33.85], [-2.41, 2.13, 33.42], [-3.64, -2.07, 33.09], [-6.54, 1.2, 32.94], [-6.4, -1.5, 32.83], [-5.74, 3.81, 32.55], [-3.88, 0.94, 32.12], [-8.81, 0.72, 32.12], [-6.7, -3.67, 31.36], [-8.38, -1.76, 30.86], [-7.51, 2.33, 31.16], [-4.82, 4.77, 30.72], [-4.72, -1.28, 30.95], [-6.58, 0.31, 30.13], [-2.4, -0.73, 30.36], [-5.42, 2.54, 30.36], [-6.44, -2.03, 29.72], [-4.24, 0.73, 29.94], [-4.54, -3.55, 29.9], [-4.39, 4.45, 28.59], [-2.45, 1.42, 28.9], [-4.74, -0.88, 28.49]], "largest_force_eV_per_A": 0.04}, "notes_on_the_results": {"warnings": ["YF₃'s bare levels, and so the dipole, are those of its partly filled plane, and may be far from a real surface's. So may the line-up, where the crystals hardly bond.", "The joined cell has rearranged, moving an atom of F in YF₃ by 1.8 Å, and another search could end elsewhere.", "The crystals have begun to react or mix, and the values include that. These atoms have lost at least half of their shortest bonds to their own crystal, and are bonded to the other: 1 F of YF₃ (from Y to Lu)."]}, "run_times": ["structure search with the learned potential PET-MAD and D3 (192 atoms): 709 s on 16 vCPUs (AMD EPYC).", "r²SCAN+rVV10 potentials and edges of a bulk crystal in our DFT code (12 atoms): 8 s on 16 vCPUs (AMD EPYC).", "HSE06 band edges of a bulk crystal in our DFT code (12 atoms): 42 s on 16 vCPUs (AMD EPYC).", "r²SCAN+rVV10 potentials and edges of a bulk crystal in our DFT code (16 atoms): 5 s on 16 vCPUs (AMD EPYC).", "HSE06 band edges of a bulk crystal in our DFT code (16 atoms): 9 s on 16 vCPUs (Intel Xeon).", "r²SCAN+rVV10 relaxation of a slab in our DFT code, 2 runs (96 to 192 atoms): 203 to 1,216 s each on 16 vCPUs (AMD EPYC, Intel Xeon).", "r²SCAN+rVV10 single point of a slab in our DFT code, 2 runs (96 to 192 atoms): 127 to 1,779 s each on 16 vCPUs (AMD EPYC, Intel Xeon).", "r²SCAN+rVV10 relaxation of a slab in our DFT code (96 atoms): 212 s on 16 vCPUs (Intel Xeon).", "r²SCAN+rVV10 single point of a slab in our DFT code (96 atoms): 80 s on 16 vCPUs (Intel Xeon)."]}